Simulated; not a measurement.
{"material": "amorphous Ge₁₃Si₁₀Se₇₇", "family": "chalcogenide glasses", "design": {"Ge": 13, "As": 0, "Sb": 0, "Si": 10, "Ga": 0, "chalcogens": {"Se": 100}}, "nominal_atomic_percent": {"Ge": 13, "Si": 10, "Se": 77.0}, "method": "One small cell of this glass, which a learned potential quenched from the melt. r²SCAN-D3 in the DFT code relaxed the atoms without spin, in a cell whose volume the potential had set, and HSE06 was run on the result. A gap lies between a cell's highest filled and lowest empty levels at Γ. The gap without tail states leaves about four orbitals per hundred atoms out of each band. The formation energy is from the elements' crystals, with no correction. The quench is many orders of magnitude faster than any real melt's, and the glass has no hydrogen or pores, so a deposited film may be denser or lighter. This composition may crystallise or unmix when it is really melted. In tests r²SCAN-D3 lowered the potential's resting cells by 20 to 75 meV/atom, so the potential's structures are approximate.", "check_against_measurements": "None of these values has been checked against measurements.", "atoms_in_the_cell": {"Ge": 10, "Se": 61, "Si": 8}, "shows_crystalline_order": false, "formation_energy_ev_per_atom": -0.176, "r2scan_gap_ev": 1.43, "r2scan_gap_without_tail_states_ev": 1.927, "hse06_gap_ev": 2.003, "hse06_gap_without_tail_states_ev": 2.542, "relaxation": {"converged": true, "steps": 54, "energy_change_ev": -2.755, "largest_force_left_ev_per_angstrom": 0.049}, "structure_from_the_learned_potential": {"cubic_cell_side_angstrom": 13.741, "positions_angstrom": {"Ge": [[2.369, 3.142, 2.227], [4.718, 7.747, 4.276], [2.226, 12.01, 3.289], [9.363, 10.77, 4.44], [8.815, 8.014, 3.076], [12.146, 12.307, 10.999], [10.014, 13.477, 5.58], [0.053, 12.216, 0.371], [4.547, 1.121, 2.871], [1.328, 7.727, 3.338]], "Se": [[8.984, 10.615, 11.52], [11.489, 7.473, 10.714], [1.986, 10.58, 5.206], [8.893, 6.374, 8.285], [1.157, 5.867, 10.477], [3.403, 8.384, 2.415], [2.882, 10.982, 11.349], [13.55, 7.196, 1.596], [12.262, 7.602, 8.483], [8.117, 12.779, 4.347], [6.814, 1.643, 2.316], [5.867, 9.741, 4.903], [6.086, 2.78, 10.657], [4.59, 8.641, 8.946], [1.697, 5.953, 4.882], [0.489, 13.639, 3.566], [3.612, 9.097, 12.448], [8.074, 8.83, 5.331], [0.537, 0.523, 12.977], [0.088, 9.425, 4.466], [3.021, 4.649, 9.738], [5.389, 12.989, 7.335], [9.96, 9.932, 2.309], [0.072, 3.438, 2.629], [0.849, 7.315, 8.626], [10.905, 3.787, 10.363], [12.478, 12.686, 2.289], [2.998, 0.674, 10.209], [6.272, 3.354, 0.75], [11.086, 4.274, 0.383], [9.997, 12.104, 9.99], [0.031, 12.057, 9.267], [11.169, 11.432, 5.834], [8.095, 9.064, 10.067], [6.144, 5.976, 3.567], [9.002, 1.665, 12.713], [11.221, 1.445, 4.461], [2.05, 11.123, 1.084], [10.378, 6.262, 3.29], [3.4, 7.041, 6.139], [5.134, 1.581, 7.16], [4.451, 12.718, 3.847], [12.599, 10.721, 12.705], [5.683, 8.784, 11.026], [13.526, 0.348, 8.128], [1.721, 0.206, 6.791], [3.672, 2.916, 4.165], [11.192, 7.021, 5.392], [2.102, 3.615, 7.827], [7.004, 7.257, 1.772], [12.194, 0.771, 11.884], [5.685, 13.735, 12.769], [8.692, 4.046, 5.584], [13.144, 4.586, 12.939], [8.348, 5.566, 11.907], [11.879, 3.934, 7.172], [3.029, 1.228, 1.041], [6.396, 12.81, 9.433], [2.79, 5.045, 0.903], [9.51, 0.912, 7.565], [3.0, 10.366, 9.056]], "Si": [[0.531, 5.092, 1.115], [9.933, 5.843, 10.262], [10.305, 2.573, 6.215], [9.744, 3.806, 12.328], [6.748, 2.007, 12.699], [5.242, 0.659, 10.638], [3.045, 1.54, 8.096], [10.182, 5.385, 6.67]]}}, "structure_relaxed_by_dft": {"cubic_cell_side_angstrom": 13.741, "positions_angstrom": {"Ge": [[2.327, 3.371, 2.112], [4.581, 7.753, 4.059], [1.828, 12.269, 3.408], [9.548, 10.764, 4.217], [8.59, 7.998, 2.736], [12.122, 11.831, 10.962], [9.678, 13.54, 5.575], [13.643, 12.291, 0.371], [4.359, 1.198, 2.805], [1.157, 7.765, 3.206]], "Se": [[8.676, 11.082, 12.189], [11.605, 7.393, 11.458], [1.701, 10.7, 5.202], [9.858, 6.988, 8.437], [2.549, 5.182, 11.011], [3.2, 8.631, 2.367], [3.398, 10.655, 10.857], [13.402, 7.38, 1.401], [13.404, 7.549, 9.896], [7.898, 12.529, 4.411], [6.682, 1.472, 2.259], [5.908, 9.691, 4.534], [5.887, 2.956, 10.751], [5.051, 8.124, 8.761], [1.663, 5.874, 4.604], [0.056, 0.133, 3.52], [5.001, 9.297, 11.869], [7.974, 8.652, 5.041], [0.319, 0.42, 12.717], [13.68, 9.396, 4.447], [3.3, 5.002, 8.809], [5.174, 13.113, 7.373], [9.691, 9.872, 1.78], [0.063, 3.837, 2.692], [1.649, 7.37, 11.082], [11.017, 3.677, 10.125], [12.224, 12.705, 2.223], [2.856, 0.789, 10.197], [6.273, 3.317, 0.844], [11.426, 3.379, 0.102], [9.982, 11.076, 10.236], [13.638, 11.591, 9.126], [11.085, 11.682, 5.878], [8.877, 8.968, 13.171], [5.905, 5.984, 3.189], [8.898, 1.553, 12.6], [10.456, 1.632, 4.258], [1.899, 11.37, 1.218], [10.029, 6.146, 3.115], [3.234, 7.119, 5.9], [4.869, 1.69, 7.031], [4.045, 12.926, 4.011], [12.748, 10.516, 12.83], [6.629, 9.184, 10.195], [13.376, 0.082, 8.251], [1.454, 0.214, 6.794], [3.624, 3.099, 4.047], [10.87, 7.138, 5.078], [1.745, 3.575, 7.767], [6.747, 7.346, 1.429], [11.946, 0.333, 11.714], [5.623, 0.038, 12.728], [8.336, 4.353, 6.084], [13.341, 4.34, 12.81], [8.648, 5.466, 11.944], [11.759, 3.995, 6.786], [2.901, 1.398, 0.95], [6.354, 13.086, 9.405], [2.703, 5.261, 0.738], [9.263, 1.043, 7.557], [3.621, 9.921, 8.539]], "Si": [[0.432, 5.296, 0.95], [10.325, 5.837, 10.389], [9.951, 2.725, 6.182], [9.919, 3.551, 12.143], [6.668, 2.07, 12.69], [5.094, 0.793, 10.629], [2.821, 1.585, 8.044], [10.139, 5.587, 6.662]]}}, "run_times": ["a learned potential's quench at 0.5 K/ps in LAMMPS, 4 melts to a run, 4 runs (400 atoms): 5,566 to 5,975 s each on 4 vCPUs (AMD EPYC).", "a learned potential's quench of 6 small cells in LAMMPS (79 atoms): 259 s on 4 vCPUs (AMD EPYC).", "r²SCAN-D3 relaxation, 6 runs (79 to 81 atoms): 252 to 713 s each on 16 vCPUs (AMD EPYC, Intel Xeon).", "r²SCAN-D3 single point, 6 runs (79 to 81 atoms): 9 to 46 s each on 16 vCPUs (AMD EPYC, Intel Xeon).", "HSE06 single point, 6 runs (79 to 81 atoms): 40 to 54 s each on 16 vCPUs (AMD EPYC, Intel Xeon)."]}